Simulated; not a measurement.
{"formula": "Cs3KCdCl6", "space_group": "R-3c", "property": "effective masses", "method": {"name": "r²SCAN+rVV10 without spin–orbit coupling or phonons, as the bare bands' conductivity masses, averaged over each edge's carriers at 300 K", "program": "The DFT code and BoltzTraP2 26.3.1", "known_error": "We have no test on bands as narrow as its holes', whose masses depend strongly on the functional, and whose real carriers often hop as small polarons, while in our tests the electrons' masses of 12 semiconductors were 8% off HSE06's."}, "notes": ["A carrier's mass is the harmonic mean over directions.", "The distance to the next band is the least at one k-point, among the states within 0.1 eV of the edge.", "Coordinates of k are in the reciprocal axes of the conventional cell.", "The remaining notes are on the crystal's structure and ground state.", "The gap of a halide in r²SCAN+rVV10 is typically 25 to 35% too narrow, by our tests."], "values": {"electron_mass_mₑ": 0.54, "electron_masses_by_direction_mₑ": {"in the ab plane": 0.56, "along c": 0.51}, "electron_density_of_states_mass_mₑ": 0.53, "effective_density_of_conduction_states_at_300_K_per_cm3": 9.6e+18, "conduction_bottom_at": "Γ", "distance_to_the_next_conduction_band_eV": 0.64, "hole_mass_mₑ": 11, "hole_masses_by_direction_mₑ": {"in the ab plane": 9.8, "along c": 13}, "hole_density_of_states_mass_mₑ": 15, "effective_density_of_valence_states_at_300_K_per_cm3": 1.5e+21, "valence_top_at": "zone-boundary point k = (0.5, 0.5, 0)", "distance_to_the_next_valence_band_eV": 0.0}, "structure": {"cell": {"a": 12.933, "c": 15.226}, "sites": [["Cs", "18e", 0.3722, 0, 0.25], ["K", "6a", 0, 0, 0.25], ["Cd", "6b", 0, 0, 0], ["Cl", "36f", 0.0225, 0.1755, 0.396]], "relaxed_in": "r²SCAN+rVV10", "starting_structure": "a guess, made by putting other elements into another crystal's structure, and relaxing or resizing it with learned potentials"}, "ground_state": {"method": "r²SCAN+rVV10", "program": "dft", "energy_above_hull_meV_per_atom": 0, "magnetic_order": "none"}, "run_times": {"this_property": ["r²SCAN+rVV10 single point with band energies, 5 runs (22 atoms, 3×3×3 k-mesh): from 14 s (bands at 16 k-points) to 2.0 min (bands at 320 k-points) on 16 vCPUs (Intel Xeon), summing to 4.7 min.", "BoltzTraP2, band interpolation and Boltzmann transport (22 atoms, 18 bands, 231 irreducible k-points): 4 s on 4 vCPUs (Intel Xeon).", "Together these used 75 vCPU-minutes."]}}